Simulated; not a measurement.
{"reaction": "MoCl4 + SiCl3 → MoCl3 + SiCl4", "what": "Abstraction in the gas: SiCl3 takes Cl from Mo.", "about": "One reaction of two uncharged molecules in the gas. The first is a precursor for atomic layer or chemical vapour deposition, a fragment of one or the product of its earlier exchanges, and the other a co-reactant, etchant, by-product or radical that it may meet. Such reactions run where doses overlap, and are only analogues of those on a surface. The reaction was listed by rule, so the same pair may react faster in another way, and its molecules may never have been made. Each is taken as a monomer, though some, such as BH3 and many of Al's, dimerise. Formulas show which atoms are joined, and no multiple bonds.", "method": {"program": "PySCF 2.15.1, in Gaussian basis sets with density fitting. Elements beyond Kr have scalar-relativistic core potentials, and lighter ones no relativity.", "search": "The learned potential OrbMol-v2 searched each molecule's shapes, conformers and spins. It sought the path from random guesses with the bonds half made, and by drawing the free molecules together, and followed each saddle down on both sides. Isomers of one complex are taken to interconvert freely.", "structures": "The lowest few forms of each molecule and the lowest path's saddles were relaxed in ωB97X-D3(BJ), in def2-TZVP with def2-SVP on C and H. So were that path's intermediates, and the reactants' complex and the deepest one where the potential binds them by over 34 kJ/mol, in one whole spin. That functional also gave the harmonic vibrations (by finite differences), the dipoles, the Mayer bond orders and the Hirshfeld charges, whose free atoms are spherical, spin-restricted Hartree–Fock ones.", "energies": "Single points on those structures in def2-TZVPD, with no counterpoise correction. ωB97M-V is the main method, and each molecule has the spin that is lowest in it. Open shells are unrestricted, and so is a singlet saddle, pair's complex or molecule with a partly filled d shell, where ωB97X-D3(BJ) finds that lower. Those states were tested for stability only in that functional, from which the others start. The d⁰ molecules of Cr, Ru and Os were tested too, unless a doubt says otherwise, but are taken as open shells only where all four functionals prefer that by 8 kJ/mol or more, since exact exchange favours it. Other singlet molecules are restricted and untested. r²SCAN has no exact exchange, and usually puts barriers too low. Spin–orbit coupling is left out, but for the levels of free O, OH and halogen atoms, which are from separate first-order PBE0 runs in our DFT code.", "CCSD(T)": "On restricted Hartree–Fock orbitals with a frozen core, in def2-TZVPP, plus MP2's change on going to def2-QZVPP. It isn't extrapolated to a complete basis. Transition metals' outer s and p shells, and the d shells of Ga to Br and In to I, are correlated in these valence bases with no counterpoise correction, which overbinds their saddles and complexes (by up to 26 kJ/mol, or 39%, in a few tests in MP2).", "thermal_terms": "Ideal gases at 1 bar, of rigid rotors with unscaled harmonic vibrations, each in one conformer. The entropy of modes under about 100 cm⁻¹ is damped by Grimme's formula. All the methods share these terms.", "rates": "Transition-state theory from the free reactants over each saddle, with Eckart's tunnelling. That is in series with their meeting, as hard spheres 5 Å across, and with the products' parting, by detailed balance with such a meeting (or for a single product, with its falling apart at kT/h). They're forward rates, in the limit of high pressure, with any complex in a steady state. An error of 10 kJ/mol changes one eightfold at 300 °C. The shared entropies' error can be tenfold too, and isn't in the spread."}, "known_errors": ["Against measurements on small molecules, ωB97M-V missed three of our five marks. Its reaction enthalpies are off by 7 kJ/mol on average (8%) in 27 cases with no transition metal, which passed, and by 20 (24%) in 14 with one, which missed. Its 16 rates of abstraction are off threefold on average, which passed. Its 12 other rates are off twentyfold, and their changes between like cases by 106%, which missed. The worst are its only two of transition metals: Ti(NMe2)4 with NH3 is ten million times too slow, for no known reason, and Fe(CO)4 with H2, which changes spin, 20,000 times too fast. Its 20 activation energies are off by 7 kJ/mol (42%), which missed. In that order CCSD(T), which lacks that Ti case, is off by 6%, 16%, elevenfold, eightfold and 21%. Four more cases have no calculated rate. Nearly all the rates are of silanes and germanes, and none is of Mo, W, Ru, Rh or Ir, nor of an exchange between centres, a silylation, an addition to an oxo or a transfer of O.", "In 47 random cases with a rate, most of them small, a separate search from other random starts gave one over ten times higher in 1 (2%), by 300,000 times, and over ten times lower in 2.", "DFT refines only the potential's lowest saddle for a stage, unless that fails. "], "molecules": {"MoCl4": {"spin": "triplet", "other_spins_over_it_kJ_mol": {"singlet, as one determinant that mixes spins (⟨S²⟩ is 1.00 in ωB97M-V), so the pure spin's gap can be twice this": {"ωB97M-V": 33.9, "PW6B95-D3(BJ)": 32.3, "PBE0-D3(BJ)": 35.2, "r²SCAN-D4": 42.2}}, "reacting_bonds": ["Mo–Cl 2.22 Å, order 1.12"], "charges_e": ["Mo +0.61"], "dipole_D": 0.01, "symmetry_number": 12}, "SiCl3": {"spin": "doublet", "dipole_D": 0.59, "symmetry_number": 3}, "MoCl3": {"spin": "quartet", "charges_e": ["Mo +0.56"], "dipole_D": 0.0, "symmetry_number": 6}, "SiCl4": {"spin": "singlet", "reacting_bonds": ["Si–Cl 2.02 Å, order 1.25"], "charges_e": ["Si +0.34"], "dipole_D": 0.01, "symmetry_number": 12}}, "reaction_enthalpy_at_298_K_kJ_mol": {"ωB97M-V": -143.4, "PW6B95-D3(BJ)": -111.0, "PBE0-D3(BJ)": -111.9, "r²SCAN-D4": -92.3, "CCSD(T)": -134.4, "range": "51.1 kJ/mol, 43% of their mean size", "signs": "agree"}, "of_which_zero_point_kJ_mol": 2.1, "reaction_entropy_at_298_K_J_mol_K": -15.6, "ωB97M-V_reaction_free_energy_at_1_bar_kJ_mol": {"100 °C": -137.8, "200 °C": -136.5, "300 °C": -135.2, "400 °C": -133.9}, "paths": [{"whole_spin": "quartet", "tries": 240, "path": "The lowest found. A lower one may exist.", "stages": [{"saddle_between": "the reactants' complex and the products' complex, by descents in DFT", "imaginary_mode_cm-1": "140i", "enthalpy_over_the_free_reactants_at_298_K_kJ_mol": {"ωB97M-V": -26.9, "PW6B95-D3(BJ)": -21.1, "PBE0-D3(BJ)": -18.0, "r²SCAN-D4": -2.6, "CCSD(T)": -14.8, "range": "24.3 kJ/mol, 146% of their mean size", "signs": "agree"}, "of_which_zero_point_kJ_mol": 3.5, "entropy_at_298_K_J_mol_K": -183.2, "parting": ["Mo–Cl 2.35 Å, order 0.73"], "forming": ["Si–Cl 2.34 Å, order 0.61"], "other_bonds_between_the_two": ["Mo–Si 2.81 Å, order 0.38"], "charge_on_the_first_reactants_atoms_e": -0.05, "spin_on_them": 2.73, "structure_Å": "Mo 0.00 0.00 0.00; Cl 2.30 -0.35 -0.32; Cl -0.37 -1.60 1.55; Cl -1.70 -0.35 -1.47; Cl 0.04 2.25 0.18; Cl 3.33 1.99 1.58; Si 2.06 0.45 1.87; Cl 3.00 -1.14 2.69; Cl 0.72 1.08 3.26"}], "lowest_complexes_found": [{"what": "the products' complex", "enthalpy_over_the_free_reactants_at_298_K_kJ_mol": {"ωB97M-V": -158.3, "PW6B95-D3(BJ)": -126.6, "PBE0-D3(BJ)": -125.4, "r²SCAN-D4": -101.1, "range": "57.2 kJ/mol, 45% of their mean size", "signs": "agree"}, "entropy_at_298_K_J_mol_K": -144.7, "parting": ["Mo–Cl 3.06 Å, order 0.15"], "forming": ["Si–Cl 2.04 Å, order 1.13"], "charge_on_the_first_reactants_atoms_e": -0.15, "spin_on_them": 2.98}, {"what": "the reactants' complex", "enthalpy_over_the_free_reactants_at_298_K_kJ_mol": {"ωB97M-V": -46.4, "PW6B95-D3(BJ)": -51.3, "PBE0-D3(BJ)": -49.8, "r²SCAN-D4": -39.5, "range": "11.8 kJ/mol, 25% of their mean size", "signs": "agree"}, "entropy_at_298_K_J_mol_K": -174.0, "parting": ["Mo–Cl 2.24 Å, order 1.08"], "forming": ["Si–Cl 3.14 Å, order 0.06"], "other_bonds_between_the_two": ["Mo–Si 2.76 Å, order 0.42"], "charge_on_the_first_reactants_atoms_e": -0.07, "spin_on_them": 2.43}]}], "rates": {"°C": [100, 200, 300, 400], "log10_rate_constant_cm3_per_molecule_and_s": {"ωB97M-V": [-12.3, -13.0, -13.4, -13.7], "PW6B95-D3(BJ)": [-13.1, -13.6, -13.9, -14.1], "PBE0-D3(BJ)": [-13.6, -14.0, -14.2, -14.4], "r²SCAN-D4": [-15.7, -15.7, -15.6, -15.6], "CCSD(T)": [-14.0, -14.3, -14.5, -14.6], "range": [3.4, 2.7, 2.2, 1.9]}, "ωB97M-V_log10_chance_per_collision": [-2.7, -3.4, -3.9, -4.2], "ωB97M-V_limited_at_300_°C_by": "a saddle", "ωB97M-V_tunnelling_factor_at_the_highest_saddle": [1.0, 1.0, 1.0, 1.0]}, "doubts": ["Some of these results are doubtful; see the notes after them."], "notes_on_the_results": {"doubts": ["Its highest saddle lies below the free reactants in electronic energy, where transition-state theory overstates the rate. No barrier was sought on the way into the complex before it."]}, "run_times": ["search over shapes, conformers and spins, with the learned potential OrbMol-v2, 4 runs (4 to 5 atoms): 10 to 18 s each on 4 vCPUs (AMD EPYC, Intel Xeon).", "ωB97X-D3(BJ) relaxations and vibrations, and single points in four functionals, in PySCF, 2 runs (4 to 5 atoms): 840 to 1,090 s each on 16 vCPUs (AMD EPYC).", "ωB97X-D3(BJ) relaxations and vibrations, and single points in four functionals, in PySCF (4 atoms): 217 s on 4 vCPUs (AMD EPYC).", "ωB97X-D3(BJ) relaxations and vibrations, and single points in four functionals, in PySCF (5 atoms): 105 s on 8 vCPUs (AMD EPYC).", "search for a reaction's path, with the learned potential OrbMol-v2, 2 runs (9 atoms): 192 to 228 s each on 16 vCPUs (AMD EPYC, Intel Xeon).", "ωB97X-D3(BJ) saddle search and vibrations, and single points in four functionals, in PySCF (9 atoms): 8,977 s on 16 vCPUs (Intel Xeon).", "ωB97X-D3(BJ) relaxation of a complex, its vibrations, and single points in four functionals, in PySCF, 2 runs (9 atoms): 1,553 to 1,730 s each on 16 vCPUs (AMD EPYC, Intel Xeon).", "CCSD(T) in PySCF, with no result as it passed its time limit: 24,004 s on 32 vCPUs (AMD EPYC).", "CCSD(T) in a triple-zeta basis, and MP2 in that and a quadruple-zeta one, in PySCF (9 atoms): 22,274 s on 60 vCPUs (Intel Xeon).", "CCSD(T) in a triple-zeta basis, and MP2 in that and a quadruple-zeta one, in PySCF (5 atoms): 1,144 s on 16 vCPUs (Intel Xeon).", "CCSD(T) in a triple-zeta basis, and MP2 in that and a quadruple-zeta one, in PySCF, 3 runs (4 to 5 atoms): 164 to 659 s each on 8 vCPUs (AMD EPYC)."]}